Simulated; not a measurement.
{"material": "Pnma Ca₂Si(100) on Fm-3m GeTe(100)", "family": "junctions of semiconductors and insulators", "design": {"substrate": "GeTe Fm-3m", "film": "Ca2Si", "fit": 1}, "method": "One abrupt interface between two stoichiometric slabs in vacuum, at 0 K, with the film strained to the substrate. Indices are on the axes of each space group's standard setting. Each crystal was relaxed beforehand in r²SCAN+rVV10 in VASP. The learned potential PET-MAD ranked its faces and endings, and with D3 chose the arrangement, and but for magnetic metals and some other magnets set the film's thinning and inner displacements and each slab's far face, which DFT holds as they are. r²SCAN+rVV10 in our DFT code (PAW, 480 eV, dipole correction) relaxed up to 6 Å on each side of the interface, and the same atoms of each slab alone, for up to three pairs of endings. The values are those of the pair with the highest work of separation less the cost of its two cuts, which is the potential's less what the bare slabs gain in DFT. Band edges are those of the unstrained bulk crystals in HSE06, plus any spin–orbit shift from r²SCAN in VASP, lined up by the atoms' potentials in each slab's middle, and followed to the interface along any field there.", "check_against_measurements": {"summary": "The valence offsets were compared with published measurements on 103 pairs, whatever face was measured, and the conduction offsets on 40, many of them derived from measured gaps. They were 0.91 and 0.93 eV off (root mean square). Half of the valence offsets were within 0.38 eV, but 19 missed by over 1 eV, and the worst by 3.9 eV. Sorted afterwards, those with a face that is said to be made neutral by a partly filled plane, or with a warning of a field, did no better than predicting no change, and those with a gap of over 6 eV were about 1.2 eV off. The work and the dipole are unchecked. About a fifth of the library was added after this comparison: most of its magnets, ordered alloys and semimetals, every crystal of over 24 atoms, and those with Pr, Nd or a noble gas.", "properties": {"valence offset": {"bar": "missed, with a mean error in a change of 0.92 eV, against a bar of 0.35 and 1.76 for predicting no change", "least_change_taken_as_resolved": "0.95 eV"}, "conduction offset": {"bar": "missed, with a mean error in a change of 0.70 eV, against a bar of 0.35 and 1.42 for predicting no change", "least_change_taken_as_resolved": "0.95 eV"}}}, "known_limit": "Our DFT code often warns that a k-mesh, which is shifted off Γ, lacks the crystal's symmetry. For 107 bulk crystals with that warning, the HSE06 gaps were within 0.1 eV of VASP's. Its effect on the slabs is untested.", "warnings": ["Spin–orbit coupling may close or invert GeTe's gap, which these edges don't allow for, so they may be out by a few tenths of an eV.", "Nothing tests how far the two crystals would react in time, or whether this interface could be grown. Other faces, endings or oxygen contents can give very different values."], "caution": "Some of these results are doubtful; see the notes after them.", "substrate": {"formula": "GeTe", "space_group": "Fm-3m", "lattice_lengths_A": [5.945, 5.945, 5.945], "face": "(100)", "cells_in_the_ending": 1, "outer_planes_before_relaxing": "GeTe, GeTe at 3.0 Å", "on_the_relaxed_bare_face": "each element's outermost atom lies at a depth of 0.0 Å for Te and 0.2 Å for Ge", "hse06_gap_eV": 0.28, "r2scan_rvv10_gap_without_spin_orbit_coupling_eV": 0.12, "spin_orbit_coupling_included": true, "bare_ionisation_energy_eV": 4.33, "bare_electron_affinity_eV": 4.04}, "film": {"formula": "Ca2Si", "space_group": "Pnma", "lattice_lengths_A": [7.59, 4.809, 8.998], "face": "(100)", "cells_in_the_ending": 1, "outer_planes_before_relaxing": "Ca, Ca at 1.0 Å, Si₂ at 1.8 Å, Ca at 2.5 Å (the cut goes through a plane of Ca₂, and leaves it partly filled, with Ca)", "on_the_relaxed_bare_face": "each element's outermost atom lies at a depth of 0.0 Å for Ca and 1.2 Å for Si", "note": "The lattice lengths are the unstrained crystal's, and the bare levels the strained film's.", "hse06_gap_eV": 0.68, "r2scan_rvv10_gap_without_spin_orbit_coupling_eV": 0.5, "spin_orbit_coupling_included": false, "bare_ionisation_energy_eV": 2.57, "bare_electron_affinity_eV": 1.89}, "fit": "2 cells of Ca₂Si(100) on 5 of GeTe(100), with [010] along [01-3], in 88.3 Å² and 152 atoms; the film is strained by +4.5% and −2.3% in the plane and −1.0% along its normal", "values": {"valence_offset_eV": -0.1, "conduction_offset_eV": 0.3, "work_of_separation_J_per_m2": 1.15, "shortest_distance_across_A": 2.32, "interface_dipole_eV": -1.86, "alignment": "between types I and II, as the two valence edges are nearly level"}, "standard_errors": {}, "definitions": {"valence_offset_eV": "The film's valence edge less the substrate's.", "conduction_offset_eV": "The film's conduction edge less the substrate's.", "work_of_separation_J_per_m2": "The energy to part the interface into two relaxed slabs, with the film still strained.", "shortest_distance_across_A": "The shortest distance between an atom of the substrate and one of the film.", "interface_dipole_eV": "How far joining raises the film's levels against the substrate's, from where a common vacuum level puts them."}, "search": ["the learned potential PET-MAD, with D3's dispersion, relaxed 32 placings, and has a work of separation of 1.22 J/m² for this one", "GeTe ends, before relaxing and in one cell of its face, in GeTe, GeTe at 3.0 Å", "Ca₂Si ends, before relaxing and in one cell of its face, in Ca, Ca at 1.0 Å, Si₂ at 1.8 Å, Ca at 2.5 Å (the cut goes through a plane of Ca₂, and leaves it partly filled, with Ca)"], "other_endings": [], "bonding": "shortest distance across 2.32 Å (Si–Ge, the film's atom first); contacts within 1.17 times their covalent radii and 0.7 Å of both atoms' shortest: Si–Ge 2.3 per nm² at 2.32–2.36 Å, Ca–Ge 5.7 per nm² at 2.88–3.32 Å, Ca–Te 7.9 per nm² at 3.05–3.37 Å", "structure": {"cell_A": [[4.204, 8.407, 0.0], [-8.407, 4.204, 0.0], [0.0, 0.0, 60.48]], "symbols": "Ge Te Ge Te Ge Te Ge Te Ge Te Ge Te Ge Te Ge Te Ge Te Ge Te Ge Te Ge Te Ge Te Ge Te Ge Te Ge Te Ge Te Ge Te Ge Te Ge Te Ge Te Ge Te Ge Te Ge Te Ge Te Ge Te Ge Te Ge Te Ge Te Ge Te Ge Te Ge Te Ge Te Ge Te Ge Te Ge Te Ge Te Ge Te Ge Te Ge Te Ca Ca Si Si Ca Ca Ca Ca Si Si Ca Ca Ca Ca Si Si Ca Ca Ca Ca Si Si Ca Ca Ca Ca Si Si Ca Ca Ca Ca Si Si Ca Ca Ca Ca Si Si Ca Ca Ca Ca Si Si Ca Ca Ca Ca Si Si Ca Ca Ca Ca Si Si Ca Ca Ca Ca Si Si Ca Ca Ca Ca Si Si Ca Ca", "substrate_atoms": 80, "positions_from_the_learned_potential_A": [[-2.1, 6.47, 7.97], [-4.2, 4.08, 7.79], [-4.21, 4.3, 10.63], [-2.1, 6.2, 10.75], [-2.1, 6.31, 13.77], [-4.2, 4.2, 13.77], [-4.2, 4.2, 16.74], [-2.1, 6.31, 16.74], [-2.1, 6.31, 19.72], [-4.2, 4.2, 19.72], [-4.2, 4.2, 22.69], [-2.1, 6.31, 22.69], [-2.04, 6.42, 25.76], [-4.25, 4.2, 25.77], [-4.25, 3.97, 28.51], [-2.03, 6.59, 28.5], [-2.1, 10.68, 7.97], [-4.2, 8.29, 7.79], [-4.21, 8.5, 10.63], [-2.1, 10.41, 10.75], [-2.1, 10.51, 13.77], [-4.2, 8.41, 13.77], [-4.2, 8.41, 16.74], [-2.1, 10.51, 16.74], [-2.1, 10.51, 19.72], [-4.2, 8.41, 19.72], [-4.2, 8.41, 22.69], [-2.1, 10.51, 22.69], [-1.9, 10.41, 25.56], [-4.23, 8.39, 25.59], [-4.66, 9.13, 30.69], [-2.0, 10.42, 28.58], [-6.3, 6.47, 7.97], [-4.2, 12.49, 7.79], [-0.0, 0.09, 10.63], [-6.3, 6.2, 10.75], [-6.31, 6.31, 13.77], [0.0, 0.0, 13.77], [0.0, 0.0, 16.74], [-6.31, 6.31, 16.74], [-6.31, 6.31, 19.72], [0.0, 0.0, 19.72], [0.0, 0.0, 22.69], [-6.31, 6.31, 22.69], [-6.17, 6.39, 25.71], [4.16, 8.37, 25.81], [-7.99, 4.15, 28.52], [-6.41, 6.31, 28.51], [2.1, 6.47, 7.97], [0.0, 4.08, 7.79], [-0.0, 4.3, 10.63], [2.1, 6.2, 10.75], [2.1, 6.31, 13.77], [0.0, 4.2, 13.77], [0.0, 4.2, 16.74], [2.1, 6.31, 16.74], [2.1, 6.31, 19.72], [0.0, 4.2, 19.72], [0.0, 4.2, 22.69], [2.1, 6.31, 22.69], [2.29, 6.22, 25.84], [-0.09, 4.21, 25.71], [-0.38, 4.53, 28.37], [2.13, 6.09, 28.7], [-2.1, 2.27, 7.97], [0.0, 8.29, 7.79], [-0.0, 8.5, 10.63], [-2.1, 2.0, 10.75], [-2.1, 2.1, 13.77], [0.0, 8.41, 13.77], [0.0, 8.41, 16.74], [-2.1, 2.1, 16.74], [-2.1, 2.1, 19.72], [0.0, 8.41, 19.72], [0.0, 8.41, 22.69], [-2.1, 2.1, 22.69], [-2.02, 2.01, 25.79], [-0.02, 8.4, 25.57], [-0.38, 9.14, 30.62], [-2.18, 2.19, 28.76], [-4.04, 3.87, 52.69], [-7.35, 5.53, 52.18], [-2.43, 10.95, 51.55], [-1.46, 2.58, 51.2], [0.28, 9.6, 50.52], [3.4, 8.03, 49.63], [-5.13, 4.42, 49.28], [-1.83, 2.77, 48.21], [-0.22, 9.85, 47.55], [-7.57, 5.64, 47.54], [-2.89, 11.19, 46.83], [2.2, 8.64, 45.81], [-3.95, 3.84, 45.52], [-7.26, 5.49, 44.5], [-2.58, 11.03, 43.79], [-1.53, 2.63, 43.79], [0.1, 9.69, 43.07], [3.41, 8.04, 42.05], [-5.15, 4.44, 41.77], [-1.84, 2.78, 40.74], [-0.22, 9.85, 40.04], [-7.57, 5.64, 40.03], [-2.89, 11.19, 39.32], [2.2, 8.64, 38.3], [-3.95, 3.84, 38.01], [-7.26, 5.49, 36.99], [-2.58, 11.03, 36.28], [-1.52, 2.58, 36.31], [0.05, 9.72, 35.67], [3.43, 8.11, 34.6], [-5.15, 4.63, 34.16], [-1.98, 2.84, 33.04], [-0.47, 10.02, 32.78], [-7.67, 5.63, 32.6], [-2.72, 11.38, 31.51], [2.56, 8.3, 30.76], [-1.93, 8.07, 52.69], [-5.25, 9.73, 52.18], [-4.53, 6.74, 51.55], [0.64, 6.79, 51.2], [-1.83, 5.39, 50.52], [1.3, 3.83, 49.63], [-3.03, 8.63, 49.28], [0.27, 6.97, 48.21], [-2.32, 5.64, 47.55], [-5.47, 9.84, 47.54], [-5.0, 6.99, 46.83], [0.1, 4.44, 45.81], [-1.85, 8.04, 45.52], [-5.16, 9.69, 44.5], [-4.68, 6.83, 43.79], [0.57, 6.83, 43.79], [-2.01, 5.49, 43.07], [1.3, 3.83, 42.05], [-3.05, 8.64, 41.77], [0.26, 6.99, 40.74], [-2.32, 5.64, 40.04], [-5.47, 9.84, 40.03], [-5.0, 6.99, 39.32], [0.1, 4.44, 38.3], [-1.85, 8.04, 38.01], [-5.16, 9.69, 36.99], [-4.68, 6.83, 36.28], [0.6, 6.84, 36.3], [-1.98, 5.46, 35.67], [1.24, 3.79, 34.52], [-3.2, 8.5, 34.01], [0.09, 7.05, 33.18], [-2.36, 5.65, 32.82], [2.81, 5.86, 32.66], [-4.2, 6.11, 30.65], [0.85, 3.87, 30.87]], "relaxed_positions_A": [[-2.1, 6.47, 7.97], [-4.2, 4.08, 7.79], [-4.21, 4.3, 10.63], [-2.1, 6.2, 10.75], [-2.1, 6.31, 13.77], [-4.2, 4.2, 13.77], [-4.2, 4.2, 16.74], [-2.1, 6.31, 16.74], [-2.1, 6.31, 19.72], [-4.2, 4.2, 19.72], [-4.2, 4.2, 22.69], [-2.1, 6.31, 22.69], [-2.18, 6.36, 25.75], [-4.21, 4.18, 25.79], [-4.22, 3.98, 28.53], [-2.0, 6.54, 28.49], [-2.1, 10.68, 7.97], [-4.2, 8.29, 7.79], [-4.21, 8.5, 10.63], [-2.1, 10.41, 10.75], [-2.1, 10.51, 13.77], [-4.2, 8.41, 13.77], [-4.2, 8.41, 16.74], [-2.1, 10.51, 16.74], [-2.1, 10.51, 19.72], [-4.2, 8.41, 19.72], [-4.2, 8.41, 22.69], [-2.1, 10.51, 22.69], [-2.06, 10.35, 25.59], [-4.21, 8.4, 25.63], [-4.7, 9.15, 30.67], [-1.95, 10.43, 28.69], [-6.3, 6.47, 7.97], [-4.2, 12.49, 7.79], [-0.0, 0.09, 10.63], [-6.3, 6.2, 10.75], [-6.31, 6.31, 13.77], [0.0, 0.0, 13.77], [0.0, 0.0, 16.74], [-6.31, 6.31, 16.74], [-6.31, 6.31, 19.72], [0.0, 0.0, 19.72], [0.0, 0.0, 22.69], [-6.31, 6.31, 22.69], [-6.3, 6.33, 25.72], [4.24, 8.37, 25.88], [-8.02, 4.33, 28.67], [-6.33, 6.36, 28.57], [2.1, 6.47, 7.97], [0.0, 4.08, 7.79], [-0.0, 4.3, 10.63], [2.1, 6.2, 10.75], [2.1, 6.31, 13.77], [0.0, 4.2, 13.77], [0.0, 4.2, 16.74], [2.1, 6.31, 16.74], [2.1, 6.31, 19.72], [0.0, 4.2, 19.72], [0.0, 4.2, 22.69], [2.1, 6.31, 22.69], [2.14, 6.24, 25.89], [-0.03, 4.2, 25.7], [-0.42, 4.44, 28.37], [2.11, 6.13, 28.79], [-2.1, 2.27, 7.97], [0.0, 8.29, 7.79], [-0.0, 8.5, 10.63], [-2.1, 2.0, 10.75], [-2.1, 2.1, 13.77], [0.0, 8.41, 13.77], [0.0, 8.41, 16.74], [-2.1, 2.1, 16.74], [-2.1, 2.1, 19.72], [0.0, 8.41, 19.72], [0.0, 8.41, 22.69], [-2.1, 2.1, 22.69], [-2.12, 1.96, 25.75], [0.01, 8.37, 25.62], [-0.46, 9.11, 30.74], [-2.14, 2.17, 28.71], [-4.04, 3.85, 52.78], [-7.36, 5.51, 52.28], [-2.43, 10.93, 51.65], [-1.47, 2.56, 51.3], [0.27, 9.58, 50.62], [3.4, 8.01, 49.73], [-5.13, 4.4, 49.38], [-1.84, 2.75, 48.31], [-0.23, 9.83, 47.65], [-7.58, 5.62, 47.64], [-2.9, 11.17, 46.93], [2.2, 8.62, 45.91], [-3.96, 3.82, 45.62], [-7.27, 5.47, 44.6], [-2.58, 11.01, 43.89], [-1.53, 2.61, 43.89], [0.09, 9.67, 43.17], [3.4, 8.02, 42.15], [-5.16, 4.42, 41.87], [-1.85, 2.76, 40.84], [-0.23, 9.83, 40.14], [-7.58, 5.62, 40.13], [-2.9, 11.17, 39.42], [2.2, 8.62, 38.4], [-3.96, 3.82, 38.11], [-7.27, 5.47, 37.09], [-2.58, 11.01, 36.38], [-1.51, 2.55, 36.35], [0.04, 9.71, 35.73], [3.39, 8.07, 34.7], [-5.19, 4.63, 34.22], [-1.98, 2.86, 33.15], [-0.49, 10.09, 32.84], [-7.77, 5.61, 32.63], [-2.74, 11.41, 31.52], [2.49, 8.38, 30.84], [-1.94, 8.05, 52.78], [-5.26, 9.71, 52.28], [-4.53, 6.72, 51.65], [0.63, 6.77, 51.3], [-1.83, 5.37, 50.62], [1.3, 3.81, 49.73], [-3.03, 8.61, 49.38], [0.26, 6.95, 48.31], [-2.33, 5.62, 47.65], [-5.48, 9.82, 47.64], [-5.0, 6.97, 46.93], [0.09, 4.42, 45.91], [-1.85, 8.02, 45.62], [-5.16, 9.67, 44.6], [-4.68, 6.81, 43.89], [0.57, 6.81, 43.89], [-2.01, 5.47, 43.17], [1.3, 3.81, 42.15], [-3.06, 8.62, 41.87], [0.26, 6.97, 40.84], [-2.33, 5.62, 40.14], [-5.48, 9.82, 40.13], [-5.0, 6.97, 39.42], [0.09, 4.42, 38.4], [-1.85, 8.02, 38.11], [-5.16, 9.67, 37.09], [-4.68, 6.81, 36.38], [0.63, 6.81, 36.33], [-2.0, 5.46, 35.78], [1.21, 3.79, 34.63], [-3.24, 8.49, 34.09], [0.04, 7.06, 33.2], [-2.44, 5.67, 32.98], [2.81, 5.86, 32.66], [-4.07, 6.16, 30.7], [0.79, 3.87, 30.91]], "largest_force_eV_per_A": 0.068}, "notes_on_the_results": {"warnings": ["Ca₂Si's bare levels, and so the dipole, are those of its partly filled plane, and may be far from a real surface's. So may the line-up, where the crystals hardly bond.", "The joined cell has rearranged, moving an atom of Ge in GeTe by 2.3 Å and an atom of Ca in Ca₂Si by 1.7 Å, and another search could end elsewhere.", "The crystals have begun to react or mix, and the values include that. These atoms have lost at least half of their shortest bonds to their own crystal, and are bonded to the other: 1 Ge of GeTe (from Te to Si) and 1 Ca of Ca₂Si (from Si to Te)."]}, "run_times": ["structure search with the learned potential PET-MAD and D3 (152 atoms): 300 s on 16 vCPUs (AMD EPYC).", "r²SCAN+rVV10 potentials and edges of a bulk crystal in our DFT code, 2 runs (2 to 12 atoms): 3 to 7 s each on 16 vCPUs (AMD EPYC).", "HSE06 band edges of a bulk crystal in our DFT code, 2 runs (2 to 12 atoms): 5 to 19 s each on 16 vCPUs (AMD EPYC, Intel Xeon).", "r²SCAN+rVV10 relaxation of a slab in our DFT code, 3 runs (72 to 152 atoms): 66 to 1,779 s each on 16 vCPUs (Intel Xeon).", "r²SCAN+rVV10 single point of a slab in our DFT code, 3 runs (72 to 152 atoms): 22 to 296 s each on 16 vCPUs (Intel Xeon)."]}